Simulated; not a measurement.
{"title": "Diffusion of Na through NbO-type WN, as an interstitial", "series": ["Guests in NbO-type WN, between the sites", "Na in conducting nitrides, between the sites"], "method": "Plane-wave PAW DFT in our DFT code, in a neutral periodic cell of the ideal crystal, of fixed size, at 0 K, with no zero-point energy or spin–orbit coupling. The learned potentials PET-MAD-S 1.6 and PET-OMat-S 1.0 proposed starting structures, and give none of the values. r²SCAN relaxed them with quicker settings: a 2×2×2 k-mesh, a smearing of 0.2 eV, coarser grids, larger cores for a host's late metals, and plane waves that fade out around 390 eV. r²SCAN's energies are single points at those structures, on a 6×6×6 mesh (interpolated from a coarser one) with that cutoff at 510 eV and a search for lower electronic and magnetic states, and are extrapolated from a smearing of 0.1 eV to none. PBEsol, RPBE and optB86b-vdW gave single points on the coarse mesh, with spin only where r²SCAN has moments and with those structures stretched to each one's own lattice, and take r²SCAN's correction for the mesh.", "search": "As the barrier was high, each potential led a search of its own. In the one that is kept, the potential found 25 forms and tried 74 paths between them. Over both, r²SCAN made 42 relaxations, screened the saddles that could matter by single points, and made 14 climbing-image elastic bands, from bent starts. No saddle's vibrations were calculated. The search lets the guest push out a host atom that stays near, but adds no other defect to the ideal crystal. This is diffusion through the perfect lattice, while in a real film grain boundaries are often much faster.", "definitions": "The migration barrier is the highest saddle of the lowest path found on which the guest can travel without end, over the defect's lowest form. The highest saddle over the guest's own element is the solution energy plus the barrier. The guest comes from body-centred cubic Na. A relaxation volume is by how much the defect would swell a free crystal, and directions are on the conventional cell's three axes.", "known_errors": "Interstitials' barriers in compounds haven't been checked against measurements. In tests, a final mesh 1.6 times as dense moved 9 barriers by 0.01 eV on average (0.4% of their size, and 0.03 eV at most), and 21 vacancies' formation energies by 0.03 eV on average (1.4% of their size, and 0.13 eV at most). Cells of twice the size moved 14 barriers by 0.09 eV on average (3.0% of their size, and 0.39 eV at most), and 12 vacancies' formation energies by 0.07 eV on average (2.3% of their size, and 0.29 eV at most). VASP in our DFT code's place moved 7 barriers by 0.01 eV on average (0.3% of their size, and 0.02 eV at most), and 4 vacancies' formation energies by 0.01 eV on average (0.3% of their size, and 0.02 eV at most). The search can miss a lower path or form. Of 53 routes that a test searched again, twice as hard and with other potentials, 4 ended with a saddle or a resting form over 0.1 eV lower, and 2 with one that much higher, by up to 23% of the barrier. ", "host": {"name": "NbO-type WN", "structure": "NbO type, which is rock salt with ordered vacancies on a quarter of both sites", "space_group": "Pm-3m (221)", "r²SCAN lattice constants, Å": [4.101, 4.101, 4.101], "r²SCAN bulk modulus, GPa": 371, "supercell": "96 sites, at least 11.6 Å from their images", "formation energy, eV per atom": {"r²SCAN": -0.48, "PBEsol": -0.55, "RPBE": -0.24, "optB86b-vdW": -0.54}, "r²SCAN mean Bader charges, e": {"W": 1.51, "N": -1.51}, "r²SCAN chemical potentials, in eV from the pure elements'": {"W-rich": {"W": 0.0, "N": -0.96}, "N-rich": {"W": -0.96, "N": 0.0}}}, "values": {"migration barrier, eV": {"r²SCAN": 6.84, "PBEsol": 6.94, "RPBE": 6.49, "optB86b-vdW": 6.71}, "solution energy, eV": {"r²SCAN": 0.74, "PBEsol": 0.73, "RPBE": 1.23, "optB86b-vdW": 0.64}, "highest saddle over the guest's own element, eV": {"r²SCAN": 7.58, "PBEsol": 7.67, "RPBE": 7.72, "optB86b-vdW": 7.35}, "directions": "That barrier is for travel in all three dimensions.", "agreement": "r²SCAN, PBEsol, RPBE and optB86b-vdW put the migration barrier from 6.49 to 6.94 eV, a spread of 7% of r²SCAN's value."}, "rates": {"about": "Each is log₁₀ of a rate in s⁻¹, as ν exp(−E/kT) with that functional's energy. ν is 3.8 THz, the frequency in a sine-shaped well of the limiting hop's r²SCAN height, length and mass. That leaves out the entropy and the number of equivalent hops, which can add two or more decades, and an error of 0.1 eV is 0.75 decades at 400 °C.", "one interstitial's passages over the highest saddle": {"100 °C": {"r²SCAN": -79.8, "PBEsol": -81.2, "RPBE": -75.1, "optB86b-vdW": -78.1}, "400 °C": {"r²SCAN": -38.6, "PBEsol": -39.4, "RPBE": -36.0, "optB86b-vdW": -37.7}, "800 °C": {"r²SCAN": -19.5, "PBEsol": -20.0, "RPBE": -17.9, "optB86b-vdW": -18.9}}}, "the lowest form, in r²SCAN": {"form": "The guest lies off the sites, 2.05 Å from the nearest.", "guest's nearest atoms' distances, Å": {"N": [2.12, 2.12, 2.12, 2.12, 2.12, 2.12]}, "guest's Bader charge, e": 0.8, "guest's Bader volume, Å³": 5.1, "guest's moment, μB": 0.0, "relaxation volume, Å³": 5.5, "atoms around the guest (x y z from it, Å)": "N 0.00 0.00 -2.12; N 0.00 0.00 2.12; N 0.00 -2.12 0.00; N -2.12 0.00 0.00; N 2.12 0.00 0.00; N 0.00 2.12 0.00; W 0.00 2.08 2.08; W 2.08 0.00 -2.08; W -2.08 0.00 -2.08; W 0.00 -2.08 2.08; W 0.00 -2.08 -2.08; W -2.08 0.00 2.08; W 2.08 0.00 2.08; W 0.00 2.08 -2.08; W -2.08 -2.08 0.00; W 2.08 -2.08 0.00; W -2.08 2.08 0.00; W 2.08 2.08 0.00"}, "the highest saddle, in r²SCAN": {"on a hop in which": "an atom of W moves 2.66 Å", "guest's nearest atoms' distances, Å": {"N": [2.11, 2.13, 2.14, 2.14, 2.19]}, "guest's Bader charge, e": 0.79, "guest's Bader volume, Å³": 5.4, "guest's moment, μB": 0.01, "relaxation volume, Å³": 12.5, "atoms around the guest (x y z from it, Å)": "N 2.10 -0.01 0.16; N -2.13 0.00 0.11; N -0.01 2.13 0.13; N -0.01 -2.14 0.14; N 0.00 0.00 2.19; W 0.91 -0.07 -2.70; W 2.07 1.98 0.06; W -2.09 -0.01 -1.96; W 2.10 -1.97 0.23; W -0.08 2.22 -1.89; W -0.23 -2.24 -1.86; W -2.08 2.09 0.08; W -2.09 -2.10 0.08; W -0.01 -2.04 2.18; W -0.02 2.04 2.19; W -2.10 0.01 2.16; W 2.12 -0.01 2.22; N 1.96 -1.81 -1.95"}, "path": {"about": "Energies here are r²SCAN's with the quicker settings, over form A, which is the lowest with the final ones. These hops can be repeated without end, and each round advances the guest by 4.74 Å along [1 -1 -1] on average.", "forms": {"A": {"energy, eV": 0.0, "form": "The guest lies off the sites, 2.05 Å from the nearest."}, "B": {"energy, eV": 2.99, "form": "The guest lies off the sites, 1.9 Å from the nearest. Empty or shared site: N (1.9 Å from the guest). An atom of N (3.5 Å from the guest) lies off the sites, 2.2 Å from an atom of W."}, "C": {"energy, eV": 3.7, "form": "The guest lies off the sites, 1.79 Å from the nearest. Empty or shared sites: N (1.8 Å from the guest), W (2.7 Å from the guest). An atom of N (3.4 Å from the guest) lies off the sites, 2.09 Å from an atom of W. An atom of W (3.4 Å from the guest) lies off the sites, 2.09 Å from an atom of N."}, "D": {"energy, eV": 4.99, "form": "The guest lies off the sites, 1.72 Å from the nearest. Empty or shared sites: N (1.7 Å from the guest), W (2.6 Å from the guest). An atom of N (2.5 Å from the guest) lies off the sites, 1.96 Å from an atom of W. An atom of W (3.3 Å from the guest) lies off the sites, 2.07 Å from an atom of N."}, "E": {"energy, eV": 3.77, "form": "The guest lies off the sites, 2.0 Å from the nearest. Empty or shared site: W (2.8 Å from the guest). An atom of W (4.1 Å from the guest) lies off the sites, 2.05 Å from an atom of N."}, "F": {"energy, eV": 2.83, "form": "The guest is on a site of W, 0.01 Å from its centre. An atom of W (3.1 Å from the guest) lies off the sites, 2.12 Å from an atom of N."}}, "hops": [{"from": "A", "to": "B", "in which": "an atom of N moves 2.9 Å", "top, eV": 5.0}, {"from": "B", "to": "C", "in which": "an atom of W moves 2.66 Å", "top, eV": 6.84}, {"from": "C", "to": "D", "in which": "an atom of N moves 1.29 Å", "top, eV": 5.16}, {"from": "D", "to": "E", "in which": "an atom of N moves 1.75 Å", "top, eV": 5.73}, {"from": "E", "to": "F", "in which": "the guest moves 2.84 Å", "top, eV": 6.41}, {"from": "F", "to": "E", "in which": "the guest moves 2.84 Å", "top, eV": 6.41}, {"from": "E", "to": "D", "in which": "an atom of N moves 1.75 Å", "top, eV": 5.73}, {"from": "D", "to": "C", "in which": "an atom of N moves 1.29 Å", "top, eV": 5.16}, {"from": "C", "to": "B", "in which": "an atom of W moves 2.66 Å", "top, eV": 6.84}, {"from": "B", "to": "A", "in which": "an atom of N moves 2.9 Å", "top, eV": 5.0}]}, "run_times": ["r²SCAN relaxation of the perfect supercell, in our DFT code (96 atoms): 46 s on 16 vCPUs (AMD EPYC).", "r²SCAN single points at the full cutoff, on the fine mesh with a search for lower electronic states, and on the coarse mesh, in our DFT code, 3 runs (96 to 97 atoms): 579 to 2,034 s each on 16 vCPUs (AMD EPYC, Intel Xeon).", "single points in PBEsol, RPBE, optB86b-vdW, in our DFT code, 2 runs (96 to 97 atoms): 85 to 1,125 s each on 8 vCPUs (AMD EPYC, AMD EPYC 9755).", "relaxations of a reference crystal or molecule in each functional, in our DFT code, 8 runs (1 to 6 atoms): 7 to 14 s each on 8 vCPUs (AMD EPYC).", "a search for forms and paths with the learned potential PET-OMat-S 1.0, which only proposes structures, 2 runs (97 atoms): 690 to 893 s each on 8 vCPUs (Intel Xeon).", "a stretch of the search for the lowest path, which is many r²SCAN relaxations and elastic bands, in our DFT code, 4 runs (97 atoms): 61 to 2,904 s each on 16 vCPUs (AMD EPYC, Intel Xeon).", "a search for forms and paths with the learned potential PET-MAD-S 1.6, which only proposes structures (97 atoms): 3,752 s on 8 vCPUs (AMD EPYC)."]}